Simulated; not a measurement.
{"material": "I4/mmm ZrAl₃(101) on Ia-3d Y₃Al₅O₁₂(110)", "family": "metals on semiconductors and insulators", "design": {"substrate": "Y3Al5O12", "film": "ZrAl3", "fit": 1}, "method": "One abrupt interface between two stoichiometric slabs in vacuum, at 0 K, with the film strained to the substrate. Indices are on the axes of each space group's standard setting. Each crystal was relaxed beforehand in r²SCAN+rVV10 in VASP. The learned potential PET-MAD ranked its faces and endings, and with D3 chose the arrangement, and but for magnetic metals and some other magnets set the film's thinning and inner displacements and each slab's far face, which DFT holds as they are. r²SCAN+rVV10 in our DFT code (PAW, 480 eV, dipole correction) relaxed up to 6 Å on each side of the interface, and the same atoms of each slab alone, for up to three pairs of endings. The values are those of the pair with the highest work of separation less the cost of its two cuts, which is the potential's less what the bare slabs gain in DFT. That pair's bare substrate is then looked up in a table, made once beforehand, of the slabs that this library's calculations relaxed for the same cut of that face. The lowest in the same cell and on the same k-mesh is taken, unless one on another mesh, or in a smaller cell that tiles this one, is clearly lower. Any with more paired anions is passed over. The table's slab is run as it stands, in this cell and on this k-mesh, and here it's 0.26 J/m² lower than the search's own. So the work of separation, the substrate's bare levels and the dipole are that slab's. The bare film is the search's own, and may not be its lowest. The field that carries the joined cell's band edges to the interface is still fitted with the search's own slab. Band edges are those of the unstrained bulk crystals in HSE06, plus any spin–orbit shift, lined up by the atoms' potentials in each slab's middle, and followed to the interface along any field there. The spin–orbit shifts of Y₃Al₅O₁₂ are from r²SCAN in VASP.", "check_against_measurements": {"summary": "The barriers were compared with published measurements on 249 pairs, whatever face was measured and with a pair's two barriers related by its measured gap, and were 0.45 eV off for electrons and 0.53 for holes (root mean square), with the largest misses on wide gaps. Their differences between two substrates under one metal beat predicting none, though for electrons only narrowly without the gaps of over 5 eV, but those between two metals on one substrate didn't: they were 0.44 eV off against 0.38, though 70% of those measured at 0.2 eV or more had the right sign. The works were compared with those of 62 pairs, mostly from liquid drops on ceramics or glass and then raised by 28% (the median by which the solid metals' calculated surface energies exceed their liquids' measured surface tensions), and were 0.76 J/m² too high on average, most of all on nitrides, SiC and diamond, and their differences were worse than predicting none (1.04 against 0.54 J/m²). The dipole is unchecked. Where two metals' barriers were calculated to differ by 0.65 eV or more, the measured difference was typically a third of that, so a ranking of metals is the calculation's, and may not hold in real contacts. The 25 electron barriers that were calculated at 0.6 eV or less, with 1.5 eV or more for holes, were 0.5 eV too low on average. About a fifth of the library was added after this comparison: most of its magnets, ordered alloys and semimetals, every crystal of over 24 atoms, and those with Pr, Nd or a noble gas. Eleven electron barriers with those metals, seven of them Cr's, were then 0.77 eV off, or 0.43 without Cr on BN, which was 2.2 eV too low. Three more were stopped unfinished.", "properties": {"electron barrier": {"bar": "missed, with an error in a change of substrate of 0.63 eV, against a bar of 0.40 and 1.31 for predicting no change", "least_change_taken_as_resolved": "0.65 eV"}, "hole barrier": {"bar": "missed, with an error in a change of substrate of 0.80 eV, against a bar of 0.40 and 1.71 for predicting no change", "least_change_taken_as_resolved": "0.8 eV"}}, "failed": {"a barrier's change between two metals on one substrate": "an error of 0.44 eV, against a bar of 0.40 and 0.38 for predicting no change", "work of separation": "an error in a change of 1.04 J/m², against a bar of 0.45 and 0.54 for predicting no change"}}, "known_limit": "Against measurements of liquid metals on crystals with a gap, this method's works of separation did worse than predicting no change. They are those of ideal, clean faces, and can be many times the measured ones, above all on diamond, SiC and nitrides.", "warnings": ["Only those faces of Y₃Al₅O₁₂ that have small cells were tried, so it may have one of lower energy.", "Nothing tests how far the two crystals would react in time, or whether this interface could be grown. Other faces, endings or oxygen contents can give very different values."], "caution": "Some of these results are doubtful; see the notes after them.", "substrate": {"formula": "Y3Al5O12", "space_group": "Ia-3d", "lattice_lengths_A": [11.98, 11.98, 11.98], "face": "(110)", "cells_in_the_ending": 1, "outer_planes_before_relaxing": "O, YAl at 0.4 Å, O₃ at 1.0 Å, Y₂Al₂O₄ at 1.6 Å (the cut goes through a plane of O₄, and leaves it partly filled, with O)", "on_the_relaxed_bare_face": "each element's outermost atom lies at a depth of 0.0 Å for O, 0.6 Å for Y and 0.7 Å for Al", "hse06_gap_eV": 6.25, "r2scan_rvv10_gap_without_spin_orbit_coupling_eV": 5.06, "spin_orbit_coupling_included": true, "bare_ionisation_energy_eV": 7.45, "bare_electron_affinity_eV": 1.2}, "film": {"formula": "ZrAl3", "space_group": "I4/mmm", "lattice_lengths_A": [3.994, 3.994, 17.179], "face": "(101)", "cells_in_the_ending": 1, "outer_planes_before_relaxing": "Al, Al at 0.5 Å, Al at 1.0 Å, Zr at 1.5 Å", "on_the_relaxed_bare_face": "each element's outermost atom lies at a depth of 0.0 Å for Al and 1.4 Å for Zr", "note": "The lattice lengths are the unstrained crystal's, and the bare levels the strained film's.", "bare_work_function_eV": 4.73}, "fit": "3 cells of ZrAl₃(101) on 1 of Y₃Al₅O₁₂(110), with [13-1] along [1-1-1], in 101.5 Å² and 272 atoms; the film is strained by +0.0% and −3.9% in the plane and +1.3% along its normal", "values": {"electron_barrier_eV": 1.54, "hole_barrier_eV": 4.71, "work_of_separation_J_per_m2": 2.13, "shortest_distance_across_A": 1.73, "interface_dipole_eV": 1.99}, "standard_errors": {}, "definitions": {"electron_barrier_eV": "The substrate's conduction edge less the Fermi level.", "hole_barrier_eV": "The Fermi level less the substrate's valence edge.", "work_of_separation_J_per_m2": "The energy to part the interface into two relaxed slabs, with the film still strained.", "shortest_distance_across_A": "The shortest distance between an atom of the substrate and one of the film.", "interface_dipole_eV": "How far joining raises the film's levels against the substrate's, from where a common vacuum level puts them."}, "search": ["the learned potential PET-MAD, with D3's dispersion, relaxed 48 placings of 3 pairs of endings, and has a work of separation of 2.43 J/m² for this one, against its own bare slabs", "Y₃Al₅O₁₂ ends, before relaxing and in one cell of its face, in O, YAl at 0.4 Å, O₃ at 1.0 Å, Y₂Al₂O₄ at 1.6 Å (the cut goes through a plane of O₄, and leaves it partly filled, with O)", "ZrAl₃ ends, before relaxing and in one cell of its face, in Al, Al at 0.5 Å, Al at 1.0 Å, Zr at 1.5 Å"], "other_endings": ["with ZrAl₃ ending in Al, Al at 0.5 Å, Zr at 1.0 Å, Al at 1.5 Å, the search's own cells rank 0.40 J/m² behind in the same DFT, and that pair was taken no further", "with ZrAl₃ ending in Al, Zr at 0.5 Å, Al at 1.0 Å, Zr at 1.4 Å, the search's own cells rank 0.42 J/m² behind in the same DFT, and that pair was taken no further"], "bonding": "shortest distance across 1.73 Å (Al–O, the film's atom first); contacts within 1.17 times their covalent radii and 0.7 Å of both atoms' shortest: Al–O 5.9 per nm² at 1.73–1.88 Å, Zr–O 1.0 per nm² at 2.17 Å, Al–Al 2.0 per nm² at 2.60–2.82 Å, Al–Y 3.0 per nm² at 3.13–3.37 Å, Zr–Y 1.0 per nm² at 3.44 Å", "structure": {"cell_A": [[10.375, 0.0, 0.0], [-3.458, 9.782, 0.0], [0.0, 0.0, 48.0]], "symbols": "O Y Al O O O Y Y Al Al O O O O O O O O Al Al Al Al O O O O O O O O Y Y Al Al O O O O Y Y Al Al O O O O Y Y Al Al O O O O O O O O Al Al Al Al O O O O O O O O Y Y Al Al O O O O Y Y Al Al O O O O Y Y Al Al O O O O O O O O Al Al Al Al O O O O O O O O Y Y Al Al O O O O Y Y Al Al O O O O Y Y Al Al O O O O O O O O Al Al Al Al O O O O O O O O Y Y Al Al O O O O Y Y Al Al O O O O Y Y Al Al O O O O O O O O Al Al Al Al O O O O O O O O Y Y Al Al O O O Y Al O Al Al Zr Al Zr Al Al Al Al Al Zr Al Zr Al Al Al Al Al Zr Al Zr Al Al Al Al Al Zr Al Zr Al Al Al Al Al Zr Al Zr Al Al Al Al Al Zr Al Zr Al Al Al Al Al Zr Al Zr Al Al Al Al Al Zr Al Zr Al Al Al Al Al Zr Al Zr Al Al Al", "substrate_atoms": 200, "positions_from_the_learned_potential_A": [[2.89, 2.3, 7.37], [6.27, 4.74, 7.72], [4.39, 2.21, 8.13], [6.03, 1.92, 7.47], [2.37, 5.06, 8.14], [-0.4, 4.88, 8.08], [1.13, 3.18, 8.24], [0.95, 6.58, 8.56], [4.17, 7.96, 8.77], [7.53, 1.71, 8.46], [9.15, 1.07, 8.36], [2.61, 8.51, 8.47], [7.46, 6.0, 8.81], [4.8, 3.78, 8.9], [4.73, 6.34, 8.7], [7.62, 3.45, 8.9], [0.26, 8.62, 9.44], [1.24, 1.22, 9.45], [10.16, 0.24, 9.65], [-1.57, 4.86, 9.5], [3.47, 4.93, 9.57], [1.76, 9.61, 9.69], [6.73, 1.01, 9.92], [5.3, 8.72, 9.82], [2.34, 3.56, 10.26], [-0.52, 6.25, 10.32], [-0.54, 3.62, 10.45], [2.37, 6.26, 10.43], [-2.57, 8.49, 10.52], [4.19, 1.4, 9.92], [6.21, 6.73, 10.56], [6.19, 3.14, 10.72], [2.49, 1.82, 10.49], [-0.86, 7.96, 10.59], [4.67, 4.9, 11.13], [7.5, 4.93, 11.16], [2.14, 9.02, 11.38], [9.82, 0.8, 11.37], [0.88, 4.87, 11.67], [7.76, 0.02, 11.8], [2.6, 7.35, 11.78], [9.49, 2.49, 11.73], [4.29, 7.56, 12.18], [7.8, 2.3, 12.2], [-0.49, 8.42, 12.3], [2.28, 1.38, 12.21], [4.28, 0.58, 12.81], [-2.61, 9.16, 12.73], [7.79, 5.51, 12.78], [4.31, 4.3, 12.75], [5.27, 2.79, 12.78], [6.8, 6.98, 12.81], [0.14, 3.12, 13.01], [1.59, 6.66, 13.01], [-0.89, 5.78, 13.15], [2.62, 4.0, 13.15], [5.65, 9.19, 13.67], [6.45, 0.59, 13.67], [6.92, 2.45, 13.84], [1.73, 2.45, 13.84], [5.19, 7.34, 13.84], [-0.0, 7.34, 13.84], [4.72, 5.48, 14.01], [7.38, 4.3, 14.01], [0.89, 8.89, 14.53], [0.84, 0.89, 14.53], [3.32, 1.77, 14.67], [-1.59, 8.01, 14.67], [8.51, 2.06, 14.84], [3.6, 7.72, 14.84], [-0.86, 4.28, 14.9], [2.59, 5.5, 14.9], [2.59, 9.17, 14.9], [9.51, 0.61, 14.9], [0.47, 6.26, 15.36], [1.26, 3.52, 15.36], [6.08, 7.16, 15.53], [6.02, 2.62, 15.53], [2.59, -0.0, 15.96], [6.05, 4.89, 15.96], [7.78, 7.34, 15.96], [4.32, 2.45, 15.96], [8.18, 5.67, 16.39], [3.92, 4.11, 16.39], [9.21, 0.08, 16.56], [2.9, 9.7, 16.56], [4.32, 7.95, 17.02], [7.78, 1.83, 17.02], [0.86, 3.06, 17.02], [0.86, 6.72, 17.02], [2.57, 6.26, 17.08], [-0.84, 3.52, 17.08], [4.02, 1.28, 17.24], [-2.29, 8.51, 17.24], [1.17, 1.36, 17.39], [0.56, 8.42, 17.39], [7.05, 3.83, 17.91], [5.05, 5.95, 17.91], [3.46, 4.89, 18.08], [5.19, -0.0, 18.08], [0.0, 0.0, 18.08], [-1.73, 4.89, 18.08], [-0.14, 5.95, 18.24], [1.87, 3.83, 18.24], [5.75, 8.42, 18.77], [6.35, 1.36, 18.77], [2.9, 8.51, 18.91], [9.21, 1.28, 18.91], [4.35, 3.52, 19.08], [7.75, 6.26, 19.08], [2.59, 1.83, 19.14], [-0.86, 7.95, 19.14], [6.05, 6.72, 19.14], [6.05, 3.06, 19.14], [-2.29, 9.7, 19.6], [4.02, 0.08, 19.6], [-1.26, 4.11, 19.77], [2.99, 5.67, 19.77], [4.32, 9.78, 20.19], [0.86, 4.89, 20.19], [-0.86, 2.45, 20.19], [2.59, 7.34, 20.19], [0.84, 2.62, 20.62], [0.89, 7.16, 20.62], [6.45, 3.52, 20.79], [5.65, 6.26, 20.79], [7.78, 5.5, 21.25], [4.32, 4.28, 21.25], [4.32, 0.61, 21.25], [-2.59, 9.17, 21.25], [-1.59, 7.72, 21.31], [3.32, 2.06, 21.31], [3.6, 8.01, 21.48], [8.51, 1.77, 21.48], [6.02, 0.89, 21.62], [6.08, 8.89, 21.62], [2.2, 4.3, 22.14], [-0.47, 5.48, 22.14], [-0.0, 7.34, 22.31], [5.19, 7.34, 22.31], [1.73, 2.45, 22.31], [6.92, 2.45, 22.31], [1.26, 0.59, 22.48], [0.47, 9.19, 22.48], [7.81, 3.99, 23.01], [4.29, 5.78, 23.03], [6.79, 6.66, 23.16], [5.32, 3.14, 23.14], [1.59, 6.95, 23.36], [0.13, 2.82, 23.34], [2.61, 9.13, 23.33], [9.5, 0.63, 23.33], [-0.86, 4.28, 23.37], [2.58, 5.49, 23.4], [7.38, 1.37, 23.82], [4.72, 8.4, 23.86], [2.62, 2.29, 23.98], [-0.88, 7.54, 24.02], [6.05, 4.89, 24.42], [2.57, 0.02, 24.34], [4.3, 2.49, 24.4], [-2.57, 7.31, 24.44], [4.7, 0.79, 24.73], [-2.98, 8.98, 24.85], [2.29, 4.94, 25.07], [-0.57, 4.85, 25.0], [0.88, 3.13, 25.53], [0.85, 6.71, 25.59], [4.33, 7.93, 25.51], [7.79, 1.86, 25.45], [9.47, 1.34, 25.51], [2.63, 8.45, 25.59], [7.43, 6.17, 25.76], [4.6, 3.63, 25.72], [4.66, 6.24, 25.9], [7.44, 3.52, 25.86], [0.23, 8.77, 26.54], [1.65, 1.09, 26.29], [0.05, 0.04, 26.44], [-1.68, 4.91, 26.6], [3.47, 4.92, 26.6], [5.14, 0.11, 26.34], [6.78, 0.98, 26.64], [5.38, 8.66, 26.77], [2.41, 3.48, 27.47], [-0.71, 6.37, 27.16], [-0.51, 3.64, 27.22], [2.32, 6.18, 27.33], [-2.51, 8.59, 27.65], [4.45, 1.41, 27.4], [6.16, 6.6, 27.61], [6.07, 3.03, 27.61], [2.74, 1.69, 27.57], [-0.82, 7.98, 27.77], [4.7, 4.84, 28.11], [7.47, 4.9, 28.13], [9.99, 0.89, 28.1], [7.81, 0.06, 28.4], [-0.72, 2.65, 28.61], [7.92, 2.21, 28.77], [-1.18, 8.79, 40.63], [6.81, 8.03, 40.08], [1.77, 4.26, 39.68], [1.34, 7.01, 39.45], [-1.37, 6.48, 38.84], [-1.94, 9.33, 38.15], [3.31, 5.61, 37.75], [0.54, 5.13, 37.34], [0.08, 7.9, 36.86], [7.66, 7.43, 36.31], [0.15, 0.51, 35.78], [2.07, 6.49, 35.34], [-0.6, 5.94, 34.9], [-1.19, 8.8, 34.4], [6.38, 8.31, 33.87], [1.24, 4.61, 33.29], [0.81, 7.38, 32.86], [-1.95, 6.91, 32.62], [-2.56, 9.76, 31.96], [2.79, 5.99, 31.32], [0.01, 5.44, 30.82], [-0.34, 8.33, 30.51], [7.63, 7.45, 30.32], [1.96, 3.93, 29.25], [4.59, 2.27, 40.63], [2.2, 1.51, 40.08], [4.07, 7.52, 39.68], [7.1, 0.49, 39.45], [0.94, 9.74, 38.84], [3.83, 2.8, 38.15], [5.62, 8.87, 37.75], [2.84, 8.39, 37.34], [5.85, 1.38, 36.86], [3.05, 0.91, 36.31], [2.46, 3.77, 35.78], [4.37, 9.75, 35.34], [1.69, 9.2, 34.9], [4.58, 2.3, 34.38], [1.79, 1.81, 33.87], [3.59, 7.86, 33.34], [6.54, 0.89, 32.94], [3.77, 0.4, 32.49], [3.14, 3.26, 31.9], [5.13, 9.25, 31.39], [2.42, 8.75, 30.97], [5.27, 1.83, 30.66], [2.73, 1.2, 30.1], [2.13, 6.96, 28.87], [6.89, 5.53, 40.63], [4.5, 4.77, 40.08], [9.84, 1.0, 39.68], [-0.97, 3.75, 39.45], [6.7, 3.22, 38.84], [6.13, 6.06, 38.15], [1.01, 2.35, 37.75], [8.61, 1.87, 37.34], [8.15, 4.64, 36.86], [5.36, 4.17, 36.31], [4.76, 7.03, 35.78], [-0.24, 3.23, 35.34], [7.45, 2.7, 34.91], [6.86, 5.53, 34.38], [4.1, 5.07, 33.83], [9.34, 1.36, 33.36], [8.84, 4.15, 32.84], [6.06, 3.69, 32.43], [5.53, 6.51, 31.87], [0.45, 2.65, 31.2], [8.07, 2.2, 31.0], [7.53, 4.93, 30.02], [4.69, 4.6, 29.93], [-2.7, 9.75, 29.13]], "relaxed_positions_A": [[2.89, 2.3, 7.37], [6.27, 4.74, 7.72], [4.39, 2.21, 8.13], [6.03, 1.92, 7.47], [2.37, 5.06, 8.14], [-0.4, 4.88, 8.08], [1.13, 3.18, 8.24], [0.95, 6.58, 8.56], [4.17, 7.96, 8.77], [7.53, 1.71, 8.46], [9.15, 1.07, 8.36], [2.61, 8.51, 8.47], [7.46, 6.0, 8.81], [4.8, 3.78, 8.9], [4.73, 6.34, 8.7], [7.62, 3.45, 8.9], [0.26, 8.62, 9.44], [1.24, 1.22, 9.45], [10.16, 0.24, 9.65], [-1.57, 4.86, 9.5], [3.47, 4.93, 9.57], [1.76, 9.61, 9.69], [6.73, 1.01, 9.92], [5.3, 8.72, 9.82], [2.34, 3.56, 10.26], [-0.52, 6.25, 10.32], [-0.54, 3.62, 10.45], [2.37, 6.26, 10.43], [-2.57, 8.49, 10.52], [4.19, 1.4, 9.92], [6.21, 6.73, 10.56], [6.19, 3.14, 10.72], [2.49, 1.82, 10.49], [-0.86, 7.96, 10.59], [4.67, 4.9, 11.13], [7.5, 4.93, 11.16], [2.14, 9.02, 11.38], [9.82, 0.8, 11.37], [0.88, 4.87, 11.67], [7.76, 0.02, 11.8], [2.6, 7.35, 11.78], [9.49, 2.49, 11.73], [4.29, 7.56, 12.18], [7.8, 2.3, 12.2], [-0.49, 8.42, 12.3], [2.28, 1.38, 12.21], [4.28, 0.58, 12.81], [-2.61, 9.16, 12.73], [7.79, 5.51, 12.78], [4.31, 4.3, 12.75], [5.27, 2.79, 12.78], [6.8, 6.98, 12.81], [0.14, 3.12, 13.01], [1.59, 6.66, 13.01], [-0.89, 5.78, 13.15], [2.62, 4.0, 13.15], [5.65, 9.19, 13.67], [6.45, 0.59, 13.67], [6.92, 2.45, 13.84], [1.73, 2.45, 13.84], [5.19, 7.34, 13.84], [0.0, 7.34, 13.84], [4.72, 5.48, 14.01], [7.38, 4.3, 14.01], [0.89, 8.89, 14.53], [0.84, 0.89, 14.53], [3.32, 1.77, 14.67], [-1.59, 8.01, 14.67], [8.51, 2.06, 14.84], [3.6, 7.72, 14.84], [-0.86, 4.28, 14.9], [2.59, 5.5, 14.9], [2.59, 9.17, 14.9], [9.51, 0.61, 14.9], [0.47, 6.26, 15.36], [1.26, 3.52, 15.36], [6.08, 7.16, 15.53], [6.02, 2.62, 15.53], [2.59, 0.0, 15.96], [6.05, 4.89, 15.96], [7.78, 7.34, 15.96], [4.32, 2.45, 15.96], [8.18, 5.67, 16.39], [3.92, 4.11, 16.39], [9.21, 0.08, 16.56], [2.9, 9.7, 16.56], [4.32, 7.95, 17.02], [7.78, 1.83, 17.02], [0.86, 3.06, 17.02], [0.86, 6.72, 17.02], [2.57, 6.26, 17.08], [-0.84, 3.52, 17.08], [4.02, 1.28, 17.24], [-2.29, 8.51, 17.24], [1.17, 1.36, 17.39], [0.56, 8.42, 17.39], [7.05, 3.83, 17.91], [5.05, 5.95, 17.91], [3.46, 4.89, 18.08], [5.19, 0.0, 18.08], [0.0, 0.0, 18.08], [-1.73, 4.89, 18.08], [-0.14, 5.95, 18.24], [1.87, 3.83, 18.24], [5.75, 8.42, 18.77], [6.35, 1.36, 18.77], [2.9, 8.51, 18.91], [9.21, 1.28, 18.91], [4.35, 3.52, 19.08], [7.75, 6.26, 19.08], [2.59, 1.83, 19.14], [-0.86, 7.95, 19.14], [6.05, 6.72, 19.14], [6.05, 3.06, 19.14], [-2.29, 9.7, 19.6], [4.02, 0.08, 19.6], [-1.26, 4.11, 19.77], [2.99, 5.67, 19.77], [4.32, 9.78, 20.19], [0.86, 4.89, 20.19], [-0.86, 2.45, 20.19], [2.59, 7.34, 20.19], [0.84, 2.62, 20.62], [0.89, 7.16, 20.62], [6.45, 3.52, 20.79], [5.65, 6.26, 20.79], [7.78, 5.5, 21.25], [4.32, 4.28, 21.25], [4.32, 0.61, 21.25], [-2.59, 9.17, 21.25], [-1.59, 7.72, 21.31], [3.32, 2.06, 21.31], [3.6, 8.01, 21.48], [8.51, 1.77, 21.48], [6.02, 0.89, 21.62], [6.08, 8.89, 21.62], [2.2, 4.3, 22.14], [-0.47, 5.48, 22.14], [0.0, 7.34, 22.31], [5.19, 7.34, 22.31], [1.73, 2.45, 22.31], [6.92, 2.45, 22.31], [1.26, 0.59, 22.48], [0.47, 9.19, 22.48], [7.82, 3.99, 23.0], [4.29, 5.78, 23.01], [6.79, 6.65, 23.15], [5.33, 3.13, 23.14], [1.59, 6.95, 23.35], [0.14, 2.83, 23.33], [2.6, 9.14, 23.36], [9.5, 0.63, 23.35], [-0.86, 4.28, 23.37], [2.58, 5.49, 23.4], [7.38, 1.37, 23.82], [4.73, 8.4, 23.85], [2.63, 2.28, 23.97], [-0.88, 7.54, 24.01], [6.06, 4.88, 24.43], [2.58, 0.01, 24.37], [4.31, 2.47, 24.41], [-2.57, 7.32, 24.43], [4.71, 0.78, 24.75], [-2.98, 8.99, 24.84], [2.31, 4.94, 25.07], [-0.56, 4.86, 25.0], [0.9, 3.13, 25.54], [0.85, 6.7, 25.61], [4.33, 7.93, 25.51], [7.79, 1.84, 25.46], [9.47, 1.34, 25.5], [2.64, 8.43, 25.59], [7.46, 6.17, 25.73], [4.61, 3.63, 25.72], [4.68, 6.24, 25.89], [7.44, 3.51, 25.86], [0.22, 8.75, 26.54], [1.67, 1.1, 26.3], [0.06, 0.04, 26.43], [-1.67, 4.89, 26.59], [3.49, 4.91, 26.61], [5.14, 0.09, 26.38], [6.79, 0.96, 26.65], [5.4, 8.66, 26.75], [2.42, 3.49, 27.47], [-0.7, 6.36, 27.18], [-0.5, 3.61, 27.21], [2.34, 6.16, 27.34], [-2.49, 8.61, 27.61], [4.44, 1.41, 27.41], [6.2, 6.61, 27.57], [6.06, 3.01, 27.64], [2.75, 1.69, 27.61], [-0.82, 7.97, 27.8], [4.71, 4.84, 28.14], [7.48, 4.9, 28.09], [10.01, 0.91, 28.09], [7.84, 0.03, 28.41], [-0.72, 2.66, 28.62], [7.93, 2.18, 28.78], [-1.33, 8.85, 40.67], [6.65, 8.1, 40.12], [1.62, 4.32, 39.72], [1.18, 7.07, 39.48], [-1.52, 6.54, 38.88], [-2.09, 9.39, 38.18], [3.16, 5.68, 37.78], [0.38, 5.2, 37.37], [-0.07, 7.97, 36.9], [7.51, 7.49, 36.34], [-0.0, 0.58, 35.82], [1.92, 6.56, 35.38], [-0.76, 6.0, 34.91], [-1.35, 8.86, 34.42], [6.22, 8.39, 33.9], [1.09, 4.68, 33.32], [0.68, 7.43, 32.88], [-2.11, 6.98, 32.61], [-2.73, 9.81, 31.95], [2.66, 6.04, 31.3], [-0.09, 5.49, 30.77], [-0.55, 8.39, 30.58], [7.4, 7.5, 30.32], [1.91, 3.99, 29.22], [4.43, 2.33, 40.67], [2.04, 1.58, 40.12], [3.92, 7.58, 39.72], [6.95, 0.55, 39.48], [0.78, 9.8, 38.88], [3.67, 2.87, 38.18], [5.46, 8.94, 37.78], [2.69, 8.46, 37.37], [5.69, 1.44, 36.9], [2.9, 0.97, 36.34], [2.3, 3.84, 35.82], [4.22, 9.82, 35.38], [1.53, 9.27, 34.94], [4.42, 2.37, 34.42], [1.62, 1.88, 33.9], [3.42, 7.93, 33.36], [6.41, 0.93, 32.96], [3.63, 0.46, 32.51], [3.02, 3.35, 31.92], [4.95, 9.32, 31.46], [2.27, 8.79, 30.92], [5.13, 1.89, 30.68], [2.56, 1.32, 30.18], [2.22, 7.11, 28.79], [6.74, 5.59, 40.67], [4.35, 4.84, 40.12], [9.68, 1.06, 39.72], [-1.12, 3.81, 39.48], [6.55, 3.28, 38.88], [5.98, 6.13, 38.18], [0.85, 2.42, 37.78], [8.45, 1.94, 37.37], [8.0, 4.7, 36.9], [5.2, 4.23, 36.34], [4.61, 7.1, 35.82], [-0.39, 3.3, 35.38], [7.3, 2.76, 34.95], [6.71, 5.6, 34.4], [3.92, 5.15, 33.89], [9.18, 1.44, 33.37], [8.67, 4.22, 32.84], [5.91, 3.74, 32.5], [5.36, 6.56, 31.91], [0.32, 2.73, 31.26], [7.89, 2.27, 30.95], [7.48, 4.95, 29.96], [4.72, 4.54, 29.96], [-2.69, 9.75, 29.1]], "largest_force_eV_per_A": 0.121}, "notes_on_the_results": {"warnings": ["Y₃Al₅O₁₂'s bare levels, and so the dipole, are those of its partly filled plane, and may be far from a real surface's. So may the line-up, where the crystals hardly bond.", "The joined cell has rearranged, moving an atom of Al in ZrAl₃ by 2.1 Å, and another search could end elsewhere.", "Alone, the slab of Y₃Al₅O₁₂ has rearranged, moving an atom of O by 2.8 Å. Its bare levels are that slab's, and the work is measured against it.", "The method joins the film to the table's slab again only where under 0.5 J/m² of work is left, so this joined cell is the search's own, and may not be the lowest. A lower one would have a higher work, and could have another line-up and dipole.", "The comparison with measurements had each search's own bare slabs and joined cell, so it doesn't test a work that is found this way."]}, "run_times": ["structure search with the learned potential PET-MAD and D3 (272 atoms): 1,991 s on 16 vCPUs (AMD EPYC).", "r²SCAN+rVV10 potentials and edges of a bulk crystal in our DFT code (80 atoms): 13 s on 16 vCPUs (AMD EPYC).", "HSE06 band edges of a bulk crystal in our DFT code (80 atoms): 28 s on 60 vCPUs (AMD EPYC).", "r²SCAN+rVV10 relaxation of a slab in our DFT code, 7 runs (72 to 272 atoms): 55 to 2,692 s each on 16 vCPUs (AMD EPYC, Intel Xeon).", "r²SCAN+rVV10 single point of a slab in our DFT code, 3 runs (272 atoms): 302 to 546 s each on 60 vCPUs (Intel Xeon).", "r²SCAN+rVV10 single point of a slab in our DFT code, 4 runs (72 to 200 atoms): 32 to 379 s each on 16 vCPUs (Intel Xeon).", "r²SCAN+rVV10 single point of the table's slab in our DFT code (200 atoms): 424 s on 16 vCPUs (Intel Xeon).", "HSE06 band edges of Y₃Al₅O₁₂, at listed points and over the zone, in our DFT code (80 atoms): 61 s on 16 vCPUs (AMD EPYC)."]}